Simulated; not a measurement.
{"series": "Guests at the Σ9 (221)[1-10] symmetric tilt boundary of Ag (fcc)", "what_changes": "the guest", "about": "These values are gathered from the members' own records, and the series may have further members that aren't given here. A pair of members is compared in the methods that have both. The methods disagree on it if two put it in opposite orders, each by more than any stated margin, and it's otherwise too close to tell if one is within that margin. Signs are counted likewise. A percentage is null where the mean size is within the margin. Agreement between methods doesn't show that they're right.", "quantities": [{"quantity": "segregation energy, in eV: the guest's lowest form at the boundary less its lowest in the bulk, so negative where it's bound", "methods_and_checks": ["r²SCAN relaxations, from a learned potential's search, with the other methods as single points on those structures, scaled to their own lattices. They're at 0 K, with one guest in a small periodic cell. In our tests on 14 cases in metals, twice the area moved the lowest segregation energy by 0.04 eV on average (6% of the mean size, and at most 0.20 eV), and the change in the work of separation by 0.05 eV on average (5% of the mean size, and at most 0.39 eV). Harder searches on other potentials found a form over 0.05 eV lower, in the bulk or at the boundary, in none of 40 random cases, and on the faces in 1 of 40. This sort missed its lab check, of segregation energies in metals. Differences between guests' enthalpies in one metal were off by 0.43 eV, or 139% of their measured size. The median of three of our higher-energy boundaries stood for a polycrystal. Ours is the lowest site's energy at 0 K, while a measurement is made hot, and averages over many sites."], "members": [{"member": "S", "r²SCAN": -0.38, "PBEsol": -0.43, "RPBE": -0.34}, {"member": "Ni", "r²SCAN": -0.05, "PBEsol": -0.05, "RPBE": -0.04}, {"member": "Ga", "r²SCAN": -0.2, "PBEsol": -0.25, "RPBE": -0.15}, {"member": "Te", "r²SCAN": -0.34, "PBEsol": -0.34, "RPBE": -0.27}], "agreement": {"margin": 0.05, "all methods": {"on_each_member's_sign": {"agree": 3, "disagree": 0, "too_close_to_tell": 1}, "on_each_pair's_order": {"agree": 5, "disagree": 0, "too_close_to_tell": 1}}, "PBEsol against r²SCAN": {"on_each_member's_sign": {"agree": 3, "disagree": 0, "too_close_to_tell": 1}, "on_each_pair's_order": {"agree": 5, "disagree": 0, "too_close_to_tell": 1}, "mean_difference": -0.025, "mean_absolute_difference_as_percent_of_the_mean_size": 10.3, "mean_absolute_difference_in_changes_between_members_as_percent_of_their_mean_size": 17.7}, "RPBE against r²SCAN": {"on_each_member's_sign": {"agree": 3, "disagree": 0, "too_close_to_tell": 1}, "on_each_pair's_order": {"agree": 5, "disagree": 0, "too_close_to_tell": 1}, "mean_difference": 0.0425, "mean_absolute_difference_as_percent_of_the_mean_size": 17.5, "mean_absolute_difference_in_changes_between_members_as_percent_of_their_mean_size": 16.8}}}, {"quantity": "change in the ideal work of separation, in eV for each guest, when the boundary is parted into two free faces, with the guest in its lowest form on or just under either face", "methods_and_checks": ["r²SCAN relaxations, from a learned potential's search, with the other methods as single points on those structures, scaled to their own lattices. They're at 0 K, with one guest in a small periodic cell. In our tests on 14 cases in metals, twice the area moved the lowest segregation energy by 0.04 eV on average (6% of the mean size, and at most 0.20 eV), and the change in the work of separation by 0.05 eV on average (5% of the mean size, and at most 0.39 eV). Harder searches on other potentials found a form over 0.05 eV lower, in the bulk or at the boundary, in none of 40 random cases, and on the faces in 1 of 40. This sort passed its lab check, of the sign of a guest's effect on cohesion in metals. Most of those measurements are loose, and the size of the change is unchecked."], "members": [{"member": "S", "r²SCAN": -0.95, "PBEsol": -0.96, "RPBE": -0.81}, {"member": "Ni", "r²SCAN": 0.07, "PBEsol": 0.07, "RPBE": 0.05}, {"member": "Ga", "r²SCAN": 0.02, "PBEsol": 0.05, "RPBE": 0.09}, {"member": "Te", "r²SCAN": -1.36, "PBEsol": -1.25, "RPBE": -0.99}], "agreement": {"margin": 0.05, "all methods": {"on_each_member's_sign": {"agree": 2, "disagree": 0, "too_close_to_tell": 2}, "on_each_pair's_order": {"agree": 5, "disagree": 0, "too_close_to_tell": 1}}, "PBEsol against r²SCAN": {"on_each_member's_sign": {"agree": 3, "disagree": 0, "too_close_to_tell": 1}, "on_each_pair's_order": {"agree": 5, "disagree": 0, "too_close_to_tell": 1}, "mean_difference": 0.0325, "mean_absolute_difference_as_percent_of_the_mean_size": 6.3, "mean_absolute_difference_in_changes_between_members_as_percent_of_their_mean_size": 7.4}, "RPBE against r²SCAN": {"on_each_member's_sign": {"agree": 2, "disagree": 0, "too_close_to_tell": 2}, "on_each_pair's_order": {"agree": 5, "disagree": 0, "too_close_to_tell": 1}, "mean_difference": 0.14, "mean_absolute_difference_as_percent_of_the_mean_size": 25.0, "mean_absolute_difference_in_changes_between_members_as_percent_of_their_mean_size": 23.6}}}]}